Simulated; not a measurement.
{"material": "R-3m LiPb(11-20) on F-43m GaN(110)", "family": "metals on semiconductors and insulators", "design": {"substrate": "GaN F-43m", "film": "LiPb", "fit": 1}, "method": "One abrupt interface between two stoichiometric slabs in vacuum, at 0 K, with the film strained to the substrate. Indices are on the axes of each space group's standard setting. Each crystal was relaxed beforehand in r²SCAN+rVV10 in VASP. The learned potential PET-MAD ranked its faces and endings, and with D3 chose the arrangement, and but for magnetic metals and some other magnets set the film's thinning and inner displacements and each slab's far face, which DFT holds as they are. r²SCAN+rVV10 in our DFT code (PAW, 480 eV, dipole correction) relaxed up to 6 Å on each side of the interface, and the same atoms of each slab alone, for up to three pairs of endings. The values are those of the pair with the highest work of separation less the cost of its two cuts, which is the potential's less what the bare slabs gain in DFT. Band edges are those of the unstrained bulk crystals in HSE06, plus any spin–orbit shift from r²SCAN in VASP, lined up by the atoms' potentials in each slab's middle, and followed to the interface along any field there.", "check_against_measurements": {"summary": "The barriers were compared with published measurements on 249 pairs, whatever face was measured and with a pair's two barriers related by its measured gap, and were 0.45 eV off for electrons and 0.53 for holes (root mean square), with the largest misses on wide gaps. Their differences between two substrates under one metal beat predicting none, though for electrons only narrowly without the gaps of over 5 eV, but those between two metals on one substrate didn't: they were 0.44 eV off against 0.38, though 70% of those measured at 0.2 eV or more had the right sign. The works were compared with those of 62 pairs, mostly from liquid drops on ceramics or glass and then raised by 28% (the median by which the solid metals' calculated surface energies exceed their liquids' measured surface tensions), and were 0.76 J/m² too high on average, most of all on nitrides, SiC and diamond, and their differences were worse than predicting none (1.04 against 0.54 J/m²). The dipole is unchecked. Where two metals' barriers were calculated to differ by 0.65 eV or more, the measured difference was typically a third of that, so a ranking of metals is the calculation's, and may not hold in real contacts. The 25 electron barriers that were calculated at 0.6 eV or less, with 1.5 eV or more for holes, were 0.5 eV too low on average. About a fifth of the library was added after this comparison: most of its magnets, ordered alloys and semimetals, every crystal of over 24 atoms, and those with Pr, Nd or a noble gas. Eleven electron barriers with those metals, seven of them Cr's, were then 0.77 eV off, or 0.43 without Cr on BN, which was 2.2 eV too low. Three more were stopped unfinished.", "properties": {"electron barrier": {"bar": "missed, with an error in a change of substrate of 0.63 eV, against a bar of 0.40 and 1.31 for predicting no change", "least_change_taken_as_resolved": "0.65 eV"}, "hole barrier": {"bar": "missed, with an error in a change of substrate of 0.80 eV, against a bar of 0.40 and 1.71 for predicting no change", "least_change_taken_as_resolved": "0.8 eV"}}, "failed": {"a barrier's change between two metals on one substrate": "an error of 0.44 eV, against a bar of 0.40 and 0.38 for predicting no change", "work of separation": "an error in a change of 1.04 J/m², against a bar of 0.45 and 0.54 for predicting no change"}}, "known_limit": "Against measurements of liquid metals on crystals with a gap, this method's works of separation did worse than predicting no change. They are those of ideal, clean faces, and can be many times the measured ones, above all on diamond, SiC and nitrides. Our DFT code often warns that a k-mesh, which is shifted off Γ, lacks the crystal's symmetry. For 107 bulk crystals with that warning, the HSE06 gaps were within 0.1 eV of VASP's. Its effect on the slabs is untested.", "warnings": ["Nothing tests how far the two crystals would react in time, or whether this interface could be grown. Other faces, endings or oxygen contents can give very different values."], "caution": "Some of these results are doubtful; see the notes after them.", "substrate": {"formula": "GaN", "space_group": "F-43m", "lattice_lengths_A": [4.497, 4.497, 4.497], "face": "(110)", "cells_in_the_ending": 1, "outer_planes_before_relaxing": "GaN, GaN at 1.6 Å", "on_the_relaxed_bare_face": "each element's outermost atom lies at a depth of 0.0 Å for N and 0.2 Å for Ga", "hse06_gap_eV": 3.0, "r2scan_rvv10_gap_without_spin_orbit_coupling_eV": 2.14, "spin_orbit_coupling_included": true, "bare_ionisation_energy_eV": 6.66, "bare_electron_affinity_eV": 3.66}, "film": {"formula": "LiPb", "space_group": "R-3m", "lattice_lengths_A": [4.973, 4.973, 6.115], "face": "(11-20)", "cells_in_the_ending": 1, "outer_planes_before_relaxing": "LiPb, LiPb at 2.5 Å", "on_the_relaxed_bare_face": "each element's outermost atom lies at a depth of 0.0 Å for Pb and 0.0 Å for Li", "note": "The lattice lengths are the unstrained crystal's, and the bare levels the strained film's.", "bare_work_function_eV": 3.88}, "fit": "3 cells of LiPb(11-20) on 4 of GaN(110), with [0001] along [1-10], in 57.2 Å² and 126 atoms; the film is strained by +4.4% and +4.0% in the plane and −4.2% along its normal", "values": {"electron_barrier_eV": 1.01, "hole_barrier_eV": 1.99, "work_of_separation_J_per_m2": 1.33, "shortest_distance_across_A": 1.94, "interface_dipole_eV": -0.8}, "standard_errors": {}, "definitions": {"electron_barrier_eV": "The substrate's conduction edge less the Fermi level.", "hole_barrier_eV": "The Fermi level less the substrate's valence edge.", "work_of_separation_J_per_m2": "The energy to part the interface into two relaxed slabs, with the film still strained.", "shortest_distance_across_A": "The shortest distance between an atom of the substrate and one of the film.", "interface_dipole_eV": "How far joining raises the film's levels against the substrate's, from where a common vacuum level puts them."}, "search": ["the learned potential PET-MAD, with D3's dispersion, relaxed 32 placings, and has a work of separation of 1.43 J/m² for this one", "GaN ends, before relaxing and in one cell of its face, in GaN, GaN at 1.6 Å", "LiPb ends, before relaxing and in one cell of its face, in LiPb, LiPb at 2.5 Å"], "other_endings": [], "bonding": "shortest distance across 1.94 Å (Li–N, the film's atom first); contacts within 1.17 times their covalent radii and 0.7 Å of both atoms' shortest: Li–N 5.2 per nm² at 1.94–1.95 Å, Pb–N 1.7 per nm² at 2.39 Å, Pb–Ga 7.0 per nm² at 2.83–3.12 Å", "structure": {"cell_A": [[6.359, 0.0, 0.0], [0.0, 8.993, 0.0], [0.0, 0.0, 43.2]], "symbols": "Ga N Ga N Ga N Ga N Ga N Ga N Ga N Ga N Ga N Ga N Ga N Ga N Ga N Ga N Ga N Ga N Ga N Ga N Ga N Ga N Ga N Ga N Ga N Ga N Ga N Ga N Ga N Ga N Ga N Ga N Ga N Ga N Ga N Ga N Ga N Ga N Ga N Ga N Ga N Ga N Ga N Ga N Ga N Ga N Ga N Ga N Ga N Ga N Li Pb Li Pb Li Pb Li Pb Li Pb Li Pb Li Pb Li Pb Li Pb Li Pb Li Pb Li Pb Li Pb Li Pb Li Pb", "substrate_atoms": 96, "positions_from_the_learned_potential_A": [[1.59, 2.47, 7.11], [3.18, 3.36, 6.88], [0.0, 0.02, 8.44], [1.59, 1.12, 8.48], [1.59, 2.26, 10.09], [0.0, 3.38, 10.06], [0.0, 0.0, 11.66], [1.59, 1.12, 11.66], [1.59, 2.25, 13.25], [0.0, 3.37, 13.25], [3.18, 0.0, 14.84], [1.59, 1.12, 14.84], [1.59, 2.25, 16.43], [3.18, 3.37, 16.43], [0.0, 0.0, 18.02], [1.59, 1.12, 18.02], [1.59, 2.25, 19.59], [6.36, 3.37, 19.61], [0.01, 0.02, 21.16], [1.59, 1.14, 21.19], [1.58, 2.25, 22.8], [6.35, 3.36, 22.77], [6.34, 0.07, 24.25], [1.55, 1.13, 24.39], [1.59, 6.96, 7.11], [3.18, 7.86, 6.88], [0.0, 4.51, 8.44], [1.59, 5.61, 8.48], [1.59, 6.75, 10.09], [0.0, 7.88, 10.06], [0.0, 4.5, 11.66], [1.59, 5.62, 11.66], [1.59, 6.74, 13.25], [0.0, 7.87, 13.25], [3.18, 4.5, 14.84], [1.59, 5.62, 14.84], [1.59, 6.74, 16.43], [3.18, 7.87, 16.43], [0.0, 4.5, 18.02], [1.59, 5.62, 18.02], [1.59, 6.74, 19.6], [0.0, 7.87, 19.6], [6.36, 4.5, 21.17], [1.59, 5.61, 21.21], [1.59, 6.72, 22.82], [0.02, 7.86, 22.75], [6.35, 4.54, 24.29], [1.6, 5.57, 24.42], [4.77, 2.47, 7.11], [0.0, 3.36, 6.88], [3.18, 0.02, 8.44], [4.77, 1.12, 8.48], [4.77, 2.26, 10.09], [3.18, 3.38, 10.06], [3.18, 0.0, 11.66], [4.77, 1.12, 11.66], [4.77, 2.25, 13.25], [3.18, 3.37, 13.25], [6.36, 0.0, 14.84], [4.77, 1.12, 14.84], [4.77, 2.25, 16.43], [6.36, 3.37, 16.43], [3.18, 0.0, 18.02], [4.77, 1.12, 18.02], [4.77, 2.25, 19.6], [3.18, 3.37, 19.61], [3.17, 0.01, 21.16], [4.77, 1.12, 21.19], [4.77, 2.23, 22.8], [3.19, 3.36, 22.8], [3.14, 0.08, 24.26], [4.75, 1.09, 24.36], [4.77, 6.96, 7.11], [0.0, 7.86, 6.88], [3.18, 4.51, 8.44], [4.77, 5.61, 8.48], [4.77, 6.75, 10.09], [3.18, 7.88, 10.06], [3.18, 4.5, 11.66], [4.77, 5.62, 11.66], [4.77, 6.74, 13.25], [3.18, 7.87, 13.25], [6.36, 4.5, 14.84], [4.77, 5.62, 14.84], [4.77, 6.74, 16.43], [6.36, 7.87, 16.43], [3.18, 4.5, 18.02], [4.77, 5.62, 18.02], [4.77, 6.75, 19.58], [3.18, 7.87, 19.6], [3.18, 4.5, 21.17], [4.76, 5.62, 21.16], [4.77, 6.79, 22.69], [3.16, 7.86, 22.77], [3.23, 4.62, 24.24], [4.8, 5.69, 24.24], [5.88, 1.3, 36.31], [2.7, 1.3, 36.32], [1.64, 8.8, 33.87], [0.57, 2.8, 33.96], [5.88, 1.3, 31.52], [2.7, 1.3, 31.52], [1.24, 0.11, 29.28], [0.33, 2.94, 29.13], [4.6, 1.36, 26.26], [2.43, 8.26, 26.98], [1.64, 4.3, 36.31], [4.82, 4.3, 36.32], [3.76, 2.8, 33.87], [2.69, 5.8, 33.96], [1.64, 4.3, 31.52], [4.82, 4.3, 31.52], [3.45, 2.97, 29.02], [2.46, 5.96, 29.22], [1.35, 2.16, 26.03], [5.03, 4.06, 26.76], [3.76, 7.29, 36.31], [0.58, 7.3, 36.32], [5.88, 5.8, 33.87], [4.81, 8.79, 33.96], [3.76, 7.29, 31.52], [0.58, 7.29, 31.52], [5.63, 5.93, 29.07], [4.6, 0.04, 29.19], [1.56, 5.55, 26.37], [5.22, 7.1, 26.15]], "relaxed_positions_A": [[1.59, 2.47, 7.11], [3.18, 3.36, 6.88], [0.0, 0.02, 8.44], [1.59, 1.12, 8.48], [1.59, 2.26, 10.09], [0.0, 3.38, 10.06], [0.0, 0.0, 11.66], [1.59, 1.12, 11.66], [1.59, 2.25, 13.25], [0.0, 3.37, 13.25], [3.18, 0.0, 14.84], [1.59, 1.12, 14.84], [1.59, 2.25, 16.43], [3.18, 3.37, 16.43], [0.0, 0.0, 18.02], [1.59, 1.12, 18.02], [1.59, 2.26, 19.6], [6.35, 3.37, 19.6], [0.01, 0.02, 21.17], [1.59, 1.15, 21.19], [1.57, 2.26, 22.81], [6.34, 3.36, 22.77], [6.33, 0.07, 24.27], [1.54, 1.14, 24.38], [1.59, 6.96, 7.11], [3.18, 7.86, 6.88], [0.0, 4.51, 8.44], [1.59, 5.61, 8.48], [1.59, 6.75, 10.09], [0.0, 7.88, 10.06], [0.0, 4.5, 11.66], [1.59, 5.62, 11.66], [1.59, 6.74, 13.25], [0.0, 7.87, 13.25], [3.18, 4.5, 14.84], [1.59, 5.62, 14.84], [1.59, 6.74, 16.43], [3.18, 7.87, 16.43], [0.0, 4.5, 18.02], [1.59, 5.62, 18.02], [1.59, 6.74, 19.62], [0.0, 7.87, 19.6], [6.35, 4.5, 21.19], [1.58, 5.61, 21.21], [1.58, 6.71, 22.84], [0.02, 7.86, 22.75], [6.34, 4.51, 24.33], [1.6, 5.56, 24.41], [4.77, 2.47, 7.11], [0.0, 3.36, 6.88], [3.18, 0.02, 8.44], [4.77, 1.12, 8.48], [4.77, 2.26, 10.09], [3.18, 3.38, 10.06], [3.18, 0.0, 11.66], [4.77, 1.12, 11.66], [4.77, 2.25, 13.25], [3.18, 3.37, 13.25], [6.36, 0.0, 14.84], [4.77, 1.12, 14.84], [4.77, 2.25, 16.43], [6.36, 3.37, 16.43], [3.18, 0.0, 18.02], [4.77, 1.12, 18.02], [4.77, 2.24, 19.61], [3.18, 3.37, 19.6], [3.16, 0.01, 21.18], [4.76, 1.12, 21.2], [4.76, 2.23, 22.83], [3.19, 3.36, 22.8], [3.12, 0.08, 24.29], [4.73, 1.09, 24.38], [4.77, 6.96, 7.11], [0.0, 7.86, 6.88], [3.18, 4.51, 8.44], [4.77, 5.61, 8.48], [4.77, 6.75, 10.09], [3.18, 7.88, 10.06], [3.18, 4.5, 11.66], [4.77, 5.62, 11.66], [4.77, 6.74, 13.25], [3.18, 7.87, 13.25], [6.36, 4.5, 14.84], [4.77, 5.62, 14.84], [4.77, 6.74, 16.43], [6.36, 7.87, 16.43], [3.18, 4.5, 18.02], [4.77, 5.62, 18.02], [4.77, 6.75, 19.59], [3.17, 7.87, 19.6], [3.17, 4.49, 21.19], [4.76, 5.62, 21.16], [4.76, 6.8, 22.7], [3.15, 7.86, 22.77], [3.24, 4.63, 24.27], [4.81, 5.7, 24.24], [6.0, 1.23, 36.34], [2.82, 1.24, 36.35], [1.76, 8.73, 33.9], [0.69, 2.73, 33.99], [6.0, 1.23, 31.55], [2.82, 1.23, 31.55], [1.29, 0.1, 29.31], [0.39, 2.91, 29.11], [4.63, 1.24, 26.31], [2.4, 8.22, 26.96], [1.76, 4.23, 36.34], [4.94, 4.23, 36.35], [3.88, 2.74, 33.9], [2.81, 5.73, 33.99], [1.76, 4.23, 31.55], [4.94, 4.23, 31.55], [3.51, 2.93, 29.09], [2.54, 5.99, 29.18], [1.36, 2.14, 26.05], [4.99, 3.98, 26.76], [3.88, 7.23, 36.34], [0.7, 7.23, 36.35], [6.0, 5.73, 33.9], [4.93, 8.73, 33.99], [3.88, 7.23, 31.55], [0.7, 7.23, 31.55], [5.69, 5.9, 29.1], [4.62, -0.05, 29.18], [1.58, 5.46, 26.36], [5.26, 7.03, 26.17]], "largest_force_eV_per_A": 0.048}, "notes_on_the_results": {"warnings": ["The joined cell has rearranged, moving an atom of Li in LiPb by 2.9 Å, and another search could end elsewhere.", "The crystals have begun to react or mix, and the values include that. These atoms have lost at least half of their shortest bonds to their own crystal, and are bonded to the other: 1 Li of LiPb (from Pb to N) and 1 Pb of LiPb (from Li to N)."]}, "run_times": ["structure search with the learned potential PET-MAD and D3 (126 atoms): 363 s on 16 vCPUs (AMD EPYC).", "r²SCAN+rVV10 potentials and edges of a bulk crystal in our DFT code (2 atoms): 6 s on 16 vCPUs (AMD EPYC).", "HSE06 band edges of a bulk crystal in our DFT code (2 atoms): 4 s on 16 vCPUs (AMD EPYC).", "r²SCAN+rVV10 relaxation of a slab in our DFT code, 3 runs (30 to 126 atoms): 25 to 347 s each on 16 vCPUs (AMD EPYC).", "r²SCAN+rVV10 single point of a slab in our DFT code, 3 runs (30 to 126 atoms): 23 to 205 s each on 16 vCPUs (AMD EPYC)."]}